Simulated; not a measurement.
{"what": "One Ar atom of 25 eV hits Si(100)-(2×1), with one Br on each dimer atom, along the normal, as an ion from a plasma would", "aimed_at": "point 1 of an evenly scattered sequence", "series": "Other records change one of the energy, the projectile, the angle, the aim and the surface.", "method": "Born–Oppenheimer dynamics on r²SCAN forces from plane-wave PAW DFT in VASP, at a cutoff of 400 eV, with the PAW files Si_GW, H_GW, Br_GW and Ar_GW, the Γ point, Gaussian smearing of 0.08 eV and no dipole correction. Our script moved the atoms by velocity Verlet, with a varying time step. The slab was relaxed in r²SCAN, to forces of 0.04 eV/Å, and starts at rest, with no thermal or zero-point motion. The Ar arrives as a neutral atom with 25 eV far from the surface, and stands for an ion that has been neutralised on its way in. The atoms at the slab's back are on weak springs, with friction and a mass of at least 16 daltons, so that they take up the shock as a deep solid would. Atoms over 6.1 Å to the side of the first contact have a weaker friction, which takes up what would have spread sideways, unless the projectile has touched them or they're off their sites. Spin-polarised states are tried as atoms come loose. They're also tried every 70 steps while a bond is broken. If a trial's state is lower, and the atom or group that gains the moment is loose, that gets the difference back as motion, having been pulled back by too high a state. Otherwise the difference is lost. Whatever comes clear of the slab is taken out of the cell, and its energy is corrected for the rest of its way by calculating it and the slab apart. The run ends 60 fs after the last atom had 1 eV or was on its way out, or at a limit of time or steps. It goes on for up to 510 fs after the hardest collision while a halogen, or a projectile heavier than He, is driven in and most of the energy is potential, since it may then rebound. If a bond has changed, an atom other than H is over 2 Å from its place, or the slab has gained or lost an atom, it's then relaxed with its back held, which is a sudden quench.", "surface": "The slab was cut from the bulk crystal, with 7 atomic layers and an H-capped back. The lowest 2 layers and their H are held. For this impact it was repeated sideways, to 2 times the area and thickened by 2.7 Å of its crystal. The cell is Si₁₄₄Br₁₆H₃₂, over 236 Å², and 13.7 Å thick. Here only 64 atoms count as its back, and the rest are free.", "known_errors": "This is one trajectory, and no yield or mean. The first collision changes smoothly with the aim and the energy, but what leaves and what damage stays can change wholly with a shift of a few tenths of an Å, as a real surface's vibrations would bring. The surface is undamaged, where one under a plasma is soon disordered. The electrons stay in their ground state, so an ion's neutralisation energy and any heating of the electrons are left out. Along the part of its path that lies no more than 1 Å outside the slab, Lindhard and Scharff's formula puts the projectile's loss to them at 0.7 eV (3% of its energy), which is only a rough guide for so slow an atom. The usual cells' sizes and frictions were tested with the learned potential NEP89 and a ZBL repulsion, on 780 impacts of Ar at 25 to 75 eV on 13 surfaces, against cells of about 800 to 1,500 atoms, which for the amorphous ones were wider but no deeper. The projectile's fate was the same in 97%, and the energy that it kept differed by a mean 0.4% of the impact's. Where either cell lost an atom off its top, both lost as many in about 70%. The counts of broken bonds differed by 28% of their mean. This sort of impact hasn't been checked against measurements.", "depths": "Depths count down from the host's top, which is the highest atom of its own elements in the slab at rest, outside any loose molecule, and are negative above that. Bonds are judged by distance.", "first_atoms_near_the_line_of_flight_in_r²SCAN": [{"atom": "Br", "depth_Å": -2.1, "off_the_line_by_Å": 0.93, "bonded_to": "1 Si", "its_shortest_bond_Å": 2.22, "Bader_charge_e": -0.65}, {"atom": "Si", "depth_Å": 0.0, "off_the_line_by_Å": 0.7, "bonded_to": "3 Si and 1 Br", "its_shortest_bond_Å": 2.22, "Bader_charge_e": 0.69}, {"atom": "Si", "depth_Å": 1.2, "off_the_line_by_Å": 1.33, "bonded_to": "4 Si", "its_shortest_bond_Å": 2.35}, {"atom": "Si", "depth_Å": 2.69, "off_the_line_by_Å": 1.8, "bonded_to": "4 Si", "its_shortest_bond_Å": 2.33}], "outcome_in_r²SCAN": "The Ar is reflected, and keeps 2.05 eV (8.2% of its energy). Nothing else leaves within 520 fs. Once relaxed, atoms of the slab that have moved by over 1 Å: 3 Br (the deepest began 2.1 Å above the host's top). The furthest move is 4.26 Å. Bonds between its remaining atoms that are broken: 2 Si–Br and 1 Si–Si. New ones: 3 Si–Br (2.30 to 2.36 Å).", "the_trajectory_in_r²SCAN": {"fs": 520, "steps": 194, "the_projectile's_greatest_depth_Å": -2.56, "its_closest_approaches_Å": {"Br": 1.7, "Si": 2.87}, "falls_to_a_lower_electronic_state": ["0.10 eV at 151 fs"], "what_came_clear": [{"what": "Ar", "through": "the top", "clear_after_fs": 163, "kinetic_energy_far_away_eV": 2.05, "degrees_from_the_normal": 36, "turned_by_degrees": 144, "cost_of_the_rest_of_its_way_when_taken_out_eV": -0.02}], "greatest_kinetic_energy_of_one_of_the_slab's_atoms_eV": {"Si": {"in_the_trajectory": 1.13, "from_a_head-on_collision_of_two_free_atoms": 24.24}, "Br": {"in_the_trajectory": 11.06, "from_a_head-on_collision_of_two_free_atoms": 22.22}}, "where_the_energy_is_at_the_end_eV": {"the_motion_of_all_that_left": 2.05, "the_motion_of_all_that_stayed": 4.02, "potential_energy": 11.62, "taken_up_by_friction": 7.4, "lost_in_changes_of_electronic_state": 0.1, "lost_by_the_total's_error": -0.19}, "some_steps": {"columns": ["fs", "the projectile's depth, Å", "its kinetic energy, eV", "its nearest atom, Å", "the slab's kinetic energy, eV", "the potential energy, eV"], "rows": [[1.2, -5.82, 25.02, "Br 3.84", 0.0, -0.01], [7.1, -5.17, 24.97, "Br 3.21", 0.0, 0.04], [13.0, -4.52, 24.29, "Br 2.60", 0.0, 0.73], [19.2, -3.88, 20.1, "Br 2.03", 0.14, 4.79], [26.8, -3.27, 8.85, "Br 1.70", 3.15, 13.16], [28.6, -3.17, 7.78, "Br 1.73", 4.93, 12.42], [38.5, -2.9, 10.83, "Br 2.45", 11.42, 2.77], [47.4, -2.76, 10.97, "Br 2.68", 11.9, 2.21], [69.7, -2.56, 2.28, "Br 1.95", 12.36, 10.49], [97.2, -3.02, 1.9, "Br 3.19", 16.67, 6.51], [117.9, -3.52, 2.0, "Br 3.49", 13.04, 10.0], [159.9, -4.58, 2.03, "Br 4.24", 9.6, 12.81], [201.9, null, null, null, 7.21, 14.42], [495.9, null, null, null, 4.89, 11.14]]}}, "the_hardest_collision": {"about": "The step with the greatest force on the projectile, before anything had left. Its potential energy counts from the slab at rest and the projectile far away, and is a single point in each method on r²SCAN's structures. ", "fs": 26.8, "depth_Å": -3.27, "nearest_atom": "Br", "distance_Å": 1.7, "r²SCAN_force_eV_per_Å": 34.7, "the_projectile's_kinetic_energy_eV": 8.85, "potential_energy_eV": {"r²SCAN": 13.16, "r²SCAN+rVV10": 13.03, "PBEsol": 12.3, "RPBE": 13.29}, "the_methods'_spread": "0.99 eV, which is 4% of the impact's energy"}, "afterwards": {"about": "The slab was relaxed in r²SCAN to forces of 0.07 eV/Å, which can leave a few tenths of an eV of strain. The lasting energy is that of this slab, and of each atom or group that was taken out, relaxed and at rest, over the untouched slab's and the free projectile's. The other methods' are single points on r²SCAN's structures. One k-point couples the damage to its periodic images, so each method's value includes +0.29 eV, by which a shifted 2×2 mesh changes r²SCAN's on the same structures.", "lasting_energy_eV (negative is downhill)": {"r²SCAN": 6.41, "r²SCAN+rVV10": 6.26, "PBEsol": 5.62, "RPBE": 6.76}, "methods_on_its_sign": "they agree", "starting_places_with_no_like_atom_within_1_Å": "3 Br", "net_moment_before_and_after_μB": [0.0, 2.0], "the_furthest_moves_of_over_1_Å": ["Br from -4.53 0.07 2.10 to -8.67 -0.54 1.30", "Br from 0.93 0.06 2.10 to 3.90 -0.29 -0.57", "Br from -9.95 0.06 2.10 to -11.79 -0.08 2.19"]}, "starting_structure": {"about": "36 atoms at and beneath the first contact, relaxed in r²SCAN. All places are in Cartesian Å, with x and y from the aim, and z from the host's top. The line of flight crosses x = y = 0 at z = 4.09.", "cell": [[10.872, 10.872, 0.0], [-10.872, 10.872, 0.0], [0.0, 0.0, 27.7]], "r²SCAN_gap_on_these_k-points_eV": 1.2, "atoms": ["Br 0.93 0.06 2.10", "Br -1.79 -2.66 2.10", "Br -1.81 2.79 2.10", "Br 3.63 -2.65 2.10", "Br -4.53 0.07 2.10", "Br 3.64 2.78 2.10", "Br 0.91 -5.36 2.10", "Br 0.91 5.51 2.10", "Si 0.41 0.57 0.00", "Si -1.30 2.28 -0.01", "Si -2.31 -2.15 0.00", "Si -4.01 -0.44 -0.01", "Si 3.13 3.29 0.00", "Si 1.42 5.00 -0.01", "Si 4.14 -3.16 -0.01", "Si 1.42 -5.87 -0.01", "Si -0.51 -1.23 -1.20", "Si 2.21 1.49 -1.20", "Si -3.23 -3.94 -1.20", "Si -3.09 1.36 -1.21", "Si -0.38 4.08 -1.21", "Si 2.34 -4.08 -1.21", "Si 5.06 -1.36 -1.21", "Si -5.81 -1.36 -1.21", "Si 0.91 -2.65 -2.45", "Si 3.63 0.07 -2.45", "Si -4.52 2.79 -2.45", "Si -1.80 -5.37 -2.45", "Si -1.80 0.06 -2.69", "Si 0.92 2.78 -2.69", "Si -4.52 -2.66 -2.69", "Si 2.28 -1.29 -3.84", "Si -0.44 -4.01 -3.84", "Si -0.44 1.42 -4.02", "Si -3.16 -1.30 -4.02", "Si 0.95 0.03 -5.29"]}, "run_times": ["r²SCAN relaxation in VASP (192 atoms): 1,240 s on 32 vCPUs (AMD EPYC).", "single points of a free atom or molecule in VASP, in several spin states (r²SCAN) (1 atoms): 32 s on 16 vCPUs (AMD EPYC).", "a leg of a r²SCAN trajectory in VASP, 7 runs (193 atoms): 1,905 to 8,406 s each on 32 vCPUs (AMD EPYC).", "single points in VASP (r²SCAN, r²SCAN+rVV10, PBEsol, RPBE), 3 runs (192 to 193 atoms): 563 to 1,026 s each on 32 vCPUs (AMD EPYC).", "single points of a free atom or molecule in VASP, in several spin states (r²SCAN, r²SCAN+rVV10, PBEsol, RPBE) (1 atoms): 54 s on 16 vCPUs (AMD EPYC).", "r²SCAN relaxation in VASP, after an impact (192 atoms): 2,579 s on 32 vCPUs (AMD EPYC).", "single point in VASP (r²SCAN), 2 runs (192 atoms): 621 to 2,932 s each on 32 vCPUs (AMD EPYC).", "r²SCAN single point in VASP, with Bader's charges by critic2 (192 atoms): 284 s on 32 vCPUs (AMD EPYC)."]}